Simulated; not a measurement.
{"material": "F-43m GaP(110) on P-3m1 MgO₂H₂(0001)", "family": "junctions of semiconductors and insulators", "design": {"substrate": "MgO2H2", "film": "GaP", "fit": 1}, "method": "One abrupt interface between two stoichiometric slabs in vacuum, at 0 K, with the film strained to the substrate. Indices are on the axes of each space group's standard setting. Each crystal was relaxed beforehand in r²SCAN+rVV10 in VASP. The learned potential PET-MAD ranked its faces and endings, and with D3 chose the arrangement, and but for magnetic metals and some other magnets set the film's thinning and inner displacements and each slab's far face, which DFT holds as they are. r²SCAN+rVV10 in our DFT code (PAW, 480 eV, dipole correction) relaxed up to 6 Å on each side of the interface, and the same atoms of each slab alone, for up to three pairs of endings. The values are those of the pair with the highest work of separation less the cost of its two cuts, which is the potential's less what the bare slabs gain in DFT. Band edges are those of the unstrained bulk crystals in HSE06, plus any spin–orbit shift from r²SCAN in VASP, lined up by the atoms' potentials in each slab's middle, and followed to the interface along any field there.", "check_against_measurements": {"summary": "The valence offsets were compared with published measurements on 103 pairs, whatever face was measured, and the conduction offsets on 40, many of them derived from measured gaps. They were 0.91 and 0.93 eV off (root mean square). Half of the valence offsets were within 0.38 eV, but 19 missed by over 1 eV, and the worst by 3.9 eV. Sorted afterwards, those with a face that is said to be made neutral by a partly filled plane, or with a warning of a field, did no better than predicting no change, and those with a gap of over 6 eV were about 1.2 eV off. The work and the dipole are unchecked. About a fifth of the library was added after this comparison: most of its magnets, ordered alloys and semimetals, every crystal of over 24 atoms, and those with Pr, Nd or a noble gas.", "properties": {"valence offset": {"bar": "missed, with a mean error in a change of 0.92 eV, against a bar of 0.35 and 1.76 for predicting no change", "least_change_taken_as_resolved": "0.95 eV"}, "conduction offset": {"bar": "missed, with a mean error in a change of 0.70 eV, against a bar of 0.35 and 1.42 for predicting no change", "least_change_taken_as_resolved": "0.95 eV"}}}, "known_limit": "Our DFT code often warns that a k-mesh, which is shifted off Γ, lacks the crystal's symmetry. For 107 bulk crystals with that warning, the HSE06 gaps were within 0.1 eV of VASP's. Its effect on the slabs is untested.", "warnings": ["Nothing tests how far the two crystals would react in time, or whether this interface could be grown. Other faces, endings or oxygen contents can give very different values."], "substrate": {"formula": "MgO2H2", "space_group": "P-3m1", "lattice_lengths_A": [3.12, 3.12, 4.574], "face": "(0001)", "cells_in_the_ending": 1, "outer_planes_before_relaxing": "H, O at 1.0 Å, Mg at 2.0 Å", "on_the_relaxed_bare_face": "each element's outermost atom lies at a depth of 0.0 Å for H, 1.0 Å for O and 2.0 Å for Mg", "hse06_gap_eV": 6.54, "r2scan_rvv10_gap_without_spin_orbit_coupling_eV": 5.34, "spin_orbit_coupling_included": false, "bare_ionisation_energy_eV": 5.52, "bare_electron_affinity_eV": -1.03}, "film": {"formula": "GaP", "space_group": "F-43m", "lattice_lengths_A": [5.434, 5.434, 5.434], "face": "(110)", "cells_in_the_ending": 1, "outer_planes_before_relaxing": "GaP, GaP at 1.9 Å", "on_the_relaxed_bare_face": "each element's outermost atom lies at a depth of 0.0 Å for P and 0.6 Å for Ga", "note": "The lattice lengths are the unstrained crystal's, and the bare levels the strained film's.", "hse06_gap_eV": 2.21, "r2scan_rvv10_gap_without_spin_orbit_coupling_eV": 1.79, "spin_orbit_coupling_included": true, "bare_ionisation_energy_eV": 5.75, "bare_electron_affinity_eV": 3.54}, "fit": "4 cells of GaP(110) on 10 of MgO₂H₂(0001), with [001] along [1-100], in 84.3 Å² and 280 atoms; the film is strained by +1.5% and −0.6% in the plane and +0.1% along its normal", "values": {"valence_offset_eV": -0.01, "conduction_offset_eV": -4.34, "work_of_separation_J_per_m2": 0.22, "shortest_distance_across_A": 2.61, "interface_dipole_eV": 0.22, "alignment": "between types I and II, as the two valence edges are nearly level"}, "standard_errors": {}, "definitions": {"valence_offset_eV": "The film's valence edge less the substrate's.", "conduction_offset_eV": "The film's conduction edge less the substrate's.", "work_of_separation_J_per_m2": "The energy to part the interface into two relaxed slabs, with the film still strained.", "shortest_distance_across_A": "The shortest distance between an atom of the substrate and one of the film.", "interface_dipole_eV": "How far joining raises the film's levels against the substrate's, from where a common vacuum level puts them."}, "search": ["the learned potential PET-MAD, with D3's dispersion, relaxed 32 placings, and has a work of separation of 0.34 J/m² for this one", "MgO₂H₂ ends, before relaxing and in one cell of its face, in H, O at 1.0 Å, Mg at 2.0 Å", "GaP ends, before relaxing and in one cell of its face, in GaP, GaP at 1.9 Å"], "other_endings": [], "bonding": "shortest distance across 2.61 Å (P–H, the film's atom first); contacts within 1.17 times their covalent radii and 0.7 Å of both atoms' shortest: none", "structure": {"cell_A": [[0.0, 5.404, 0.0], [-15.599, 0.0, 0.0], [0.0, 0.0, 51.2]], "symbols": "H O Mg O H H O Mg O H H O Mg O H H O Mg O H H O Mg O H H O Mg O H H O Mg O H H O Mg O H H O Mg O H H O Mg O H H O Mg O H H O Mg O H H O Mg O H H O Mg O H H O Mg O H H O Mg O H H O Mg O H H O Mg O H H O Mg O H H O Mg O H H O Mg O H H O Mg O H H O Mg O H H O Mg O H H O Mg O H H O Mg O H H O Mg O H H O Mg O H H O Mg O H H O Mg O H H O Mg O H H O Mg O H H O Mg O H H O Mg O H H O Mg O H H O Mg O H H O Mg O H H O Mg O H H O Mg O H H O Mg O H Ga P Ga P Ga P Ga P Ga P Ga P Ga P Ga P Ga P Ga P Ga P Ga P Ga P Ga P Ga P Ga P Ga P Ga P Ga P Ga P Ga P Ga P Ga P Ga P Ga P Ga P Ga P Ga P Ga P Ga P Ga P Ga P Ga P Ga P Ga P Ga P Ga P Ga P Ga P Ga P", "substrate_atoms": 200, "positions_from_the_learned_potential_A": [[-10.91, 0.89, 6.74], [-10.91, 0.9, 7.69], [-12.47, 5.4, 8.72], [-12.47, 1.8, 9.76], [-12.48, 1.8, 10.72], [-10.92, 0.9, 11.34], [-10.92, 0.9, 12.31], [-12.48, -0.0, 13.34], [-12.48, 1.8, 14.38], [-12.48, 1.8, 15.35], [-10.92, 0.9, 15.92], [-10.92, 0.9, 16.88], [-12.48, -0.0, 17.92], [-12.48, 1.8, 18.96], [-12.46, 1.81, 19.92], [-10.89, 0.88, 20.55], [-10.91, 0.89, 21.51], [-12.48, 5.4, 22.59], [-12.47, 1.8, 23.56], [-12.42, 1.88, 24.51], [-12.47, 3.59, 6.74], [-12.47, 3.6, 7.69], [-14.03, 2.7, 8.72], [-14.03, 4.5, 9.76], [-14.04, 4.5, 10.72], [-12.48, 3.6, 11.34], [-12.48, 3.6, 12.31], [-14.04, 2.7, 13.34], [-14.04, 4.5, 14.38], [-14.04, 4.5, 15.35], [-12.48, 3.6, 15.92], [-12.48, 3.6, 16.88], [-14.04, 2.7, 17.92], [-14.04, 4.5, 18.96], [-14.06, 4.5, 19.92], [-12.5, 3.62, 20.53], [-12.48, 3.6, 21.49], [-14.04, 2.69, 22.56], [-14.04, 4.49, 23.57], [-14.09, 4.4, 24.51], [-7.79, 0.89, 6.74], [-7.79, 0.9, 7.69], [-9.35, 5.4, 8.72], [-9.35, 1.8, 9.76], [-9.36, 1.8, 10.72], [-7.8, 0.9, 11.34], [-7.8, 0.9, 12.31], [-9.36, -0.0, 13.34], [-9.36, 1.8, 14.38], [-9.36, 1.8, 15.35], [-7.8, 0.9, 15.92], [-7.8, 0.9, 16.88], [-9.36, -0.0, 17.92], [-9.36, 1.8, 18.96], [-9.35, 1.82, 19.92], [-7.8, 0.88, 20.55], [-7.8, 0.9, 21.5], [-9.36, 0.0, 22.6], [-9.35, 1.82, 23.56], [-9.3, 1.88, 24.52], [-9.35, 3.59, 6.74], [-9.35, 3.6, 7.69], [-10.91, 2.7, 8.72], [-10.91, 4.5, 9.76], [-10.92, 4.5, 10.72], [-9.36, 3.6, 11.34], [-9.36, 3.6, 12.31], [-10.92, 2.7, 13.34], [-10.92, 4.5, 14.38], [-10.92, 4.5, 15.35], [-9.36, 3.6, 15.92], [-9.36, 3.6, 16.88], [-10.92, 2.7, 17.92], [-10.92, 4.5, 18.96], [-10.94, 4.49, 19.92], [-9.38, 3.64, 20.53], [-9.36, 3.61, 21.49], [-10.92, 2.7, 22.56], [-10.92, 4.49, 23.57], [-11.01, 4.4, 24.52], [-4.67, 0.89, 6.74], [-4.67, 0.9, 7.69], [-6.23, 5.4, 8.72], [-6.23, 1.8, 9.76], [-6.24, 1.8, 10.72], [-4.68, 0.9, 11.34], [-4.68, 0.9, 12.31], [-6.24, -0.0, 13.34], [-6.24, 1.8, 14.38], [-6.24, 1.8, 15.35], [-4.68, 0.9, 15.92], [-4.68, 0.9, 16.88], [-6.24, -0.0, 17.92], [-6.24, 1.8, 18.96], [-6.25, 1.81, 19.92], [-4.7, 0.88, 20.55], [-4.68, 0.9, 21.5], [-6.24, 0.0, 22.6], [-6.24, 1.82, 23.56], [-6.28, 1.87, 24.52], [-6.23, 3.59, 6.74], [-6.23, 3.6, 7.69], [-7.79, 2.7, 8.72], [-7.79, 4.5, 9.76], [-7.8, 4.5, 10.72], [-6.24, 3.6, 11.34], [-6.24, 3.6, 12.31], [-7.8, 2.7, 13.34], [-7.8, 4.5, 14.38], [-7.8, 4.5, 15.35], [-6.24, 3.6, 15.92], [-6.24, 3.6, 16.88], [-7.8, 2.7, 17.92], [-7.8, 4.5, 18.96], [-7.8, 4.49, 19.92], [-6.23, 3.63, 20.53], [-6.24, 3.61, 21.49], [-7.8, 2.7, 22.55], [-7.79, 4.5, 23.56], [-7.82, 4.41, 24.51], [-1.55, 0.89, 6.74], [-1.55, 0.9, 7.69], [-3.12, 5.4, 8.72], [-3.11, 1.8, 9.76], [-3.12, 1.8, 10.72], [-1.56, 0.9, 11.34], [-1.56, 0.9, 12.31], [-3.12, -0.0, 13.34], [-3.12, 1.8, 14.38], [-3.12, 1.8, 15.35], [-1.56, 0.9, 15.92], [-1.56, 0.9, 16.88], [-3.12, -0.0, 17.92], [-3.12, 1.8, 18.96], [-3.14, 1.81, 19.92], [-1.59, 0.9, 20.54], [-1.56, 0.89, 21.5], [-3.12, 0.0, 22.59], [-3.12, 1.81, 23.56], [-3.21, 1.88, 24.51], [-3.11, 3.59, 6.74], [-3.11, 3.6, 7.69], [-4.68, 2.7, 8.72], [-4.67, 4.5, 9.76], [-4.68, 4.5, 10.72], [-3.12, 3.6, 11.34], [-3.12, 3.6, 12.31], [-4.68, 2.7, 13.34], [-4.68, 4.5, 14.38], [-4.68, 4.5, 15.35], [-3.12, 3.6, 15.92], [-3.12, 3.6, 16.88], [-4.68, 2.7, 17.92], [-4.68, 4.5, 18.96], [-4.66, 4.49, 19.92], [-3.09, 3.62, 20.53], [-3.11, 3.61, 21.49], [-4.68, 2.7, 22.55], [-4.68, 4.5, 23.57], [-4.63, 4.41, 24.52], [-14.03, 0.89, 6.74], [-14.03, 0.9, 7.69], [-15.59, 5.4, 8.72], [-15.59, 1.8, 9.76], [-15.6, 1.8, 10.72], [-14.04, 0.9, 11.34], [-14.04, 0.9, 12.31], [0.0, 0.0, 13.34], [0.0, 1.8, 14.38], [0.0, 1.8, 15.35], [-14.04, 0.9, 15.92], [-14.04, 0.9, 16.88], [0.0, 0.0, 17.92], [0.0, 1.8, 18.96], [-0.0, 1.79, 19.92], [-14.02, 0.89, 20.54], [-14.03, 0.89, 21.5], [-15.6, 5.4, 22.58], [-15.6, 1.8, 23.55], [-0.02, 1.88, 24.51], [-15.59, 3.59, 6.74], [-15.59, 3.6, 7.69], [-1.56, 2.7, 8.72], [-1.55, 4.5, 9.76], [-1.56, 4.5, 10.72], [0.0, 3.6, 11.34], [0.0, 3.6, 12.31], [-1.56, 2.7, 13.34], [-1.56, 4.5, 14.38], [-1.56, 4.5, 15.35], [0.0, 3.6, 15.92], [0.0, 3.6, 16.88], [-1.56, 2.7, 17.92], [-1.56, 4.5, 18.96], [-1.54, 4.51, 19.92], [-0.0, 3.6, 20.53], [-15.6, 3.6, 21.49], [-1.56, 2.69, 22.56], [-1.55, 4.49, 23.57], [-1.49, 4.41, 24.52], [-7.96, 1.55, 43.87], [-6.01, 0.43, 44.46], [-6.0, 4.63, 42.41], [-7.95, 3.29, 42.33], [-7.95, 1.91, 40.4], [-6.0, 0.56, 40.44], [-6.0, 4.63, 38.51], [-7.95, 3.29, 38.51], [-7.95, 1.93, 36.58], [-6.0, 0.59, 36.58], [-6.0, 4.63, 34.66], [-7.95, 3.29, 34.66], [-7.95, 1.93, 32.74], [-6.0, 0.59, 32.74], [-6.0, 4.62, 30.84], [-7.95, 3.27, 30.81], [-7.95, 1.93, 28.86], [-6.0, 0.58, 28.9], [-6.01, 4.25, 27.36], [-7.96, 3.12, 26.8], [-11.86, 1.55, 43.87], [-9.91, 0.43, 44.46], [-9.9, 4.63, 42.41], [-11.85, 3.29, 42.33], [-11.85, 1.91, 40.4], [-9.9, 0.56, 40.44], [-9.9, 4.63, 38.51], [-11.85, 3.29, 38.51], [-11.85, 1.93, 36.58], [-9.9, 0.59, 36.58], [-9.9, 4.63, 34.66], [-11.85, 3.29, 34.66], [-11.85, 1.93, 32.74], [-9.9, 0.59, 32.74], [-9.9, 4.62, 30.85], [-11.85, 3.28, 30.81], [-11.85, 1.94, 28.85], [-9.9, 0.59, 28.91], [-9.9, 4.26, 27.38], [-11.86, 3.15, 26.8], [-0.16, 1.55, 43.87], [-13.81, 0.43, 44.46], [-13.8, 4.63, 42.41], [-0.15, 3.29, 42.33], [-0.15, 1.91, 40.4], [-13.8, 0.56, 40.44], [-13.8, 4.63, 38.51], [-0.15, 3.29, 38.51], [-0.15, 1.93, 36.58], [-13.8, 0.59, 36.58], [-13.8, 4.63, 34.66], [-0.15, 3.29, 34.66], [-0.15, 1.93, 32.74], [-13.8, 0.59, 32.74], [-13.8, 4.62, 30.85], [-0.15, 3.28, 30.8], [-0.15, 1.95, 28.84], [-13.8, 0.61, 28.92], [-13.8, 4.28, 27.39], [-0.16, 3.17, 26.8], [-4.06, 1.55, 43.87], [-2.11, 0.43, 44.46], [-2.1, 4.63, 42.41], [-4.05, 3.29, 42.33], [-4.05, 1.91, 40.4], [-2.1, 0.56, 40.44], [-2.1, 4.63, 38.51], [-4.05, 3.29, 38.51], [-4.05, 1.93, 36.58], [-2.1, 0.59, 36.58], [-2.1, 4.63, 34.66], [-4.05, 3.29, 34.66], [-4.05, 1.93, 32.74], [-2.1, 0.59, 32.74], [-2.1, 4.62, 30.84], [-4.05, 3.27, 30.8], [-4.06, 1.93, 28.85], [-2.1, 0.6, 28.91], [-2.12, 4.28, 27.38], [-4.05, 3.14, 26.8]], "relaxed_positions_A": [[-10.91, 0.89, 6.74], [-10.91, 0.9, 7.69], [-12.47, 5.4, 8.72], [-12.47, 1.8, 9.76], [-12.48, 1.8, 10.72], [-10.92, 0.9, 11.34], [-10.92, 0.9, 12.31], [-12.48, 0.0, 13.34], [-12.48, 1.8, 14.38], [-12.48, 1.8, 15.35], [-10.92, 0.9, 15.92], [-10.92, 0.9, 16.88], [-12.48, 0.0, 17.92], [-12.48, 1.8, 18.96], [-12.46, 1.8, 19.92], [-10.89, 0.88, 20.55], [-10.91, 0.89, 21.51], [-12.48, 5.4, 22.55], [-12.48, 1.8, 23.57], [-12.43, 1.84, 24.52], [-12.47, 3.59, 6.74], [-12.47, 3.6, 7.69], [-14.03, 2.7, 8.72], [-14.03, 4.5, 9.76], [-14.04, 4.5, 10.72], [-12.48, 3.6, 11.34], [-12.48, 3.6, 12.31], [-14.04, 2.7, 13.34], [-14.04, 4.5, 14.38], [-14.04, 4.5, 15.35], [-12.48, 3.6, 15.92], [-12.48, 3.6, 16.88], [-14.04, 2.7, 17.92], [-14.04, 4.5, 18.96], [-14.06, 4.5, 19.92], [-12.5, 3.61, 20.54], [-12.48, 3.6, 21.5], [-14.04, 2.69, 22.53], [-14.04, 4.49, 23.57], [-14.12, 4.42, 24.52], [-7.79, 0.89, 6.74], [-7.79, 0.9, 7.69], [-9.35, 5.4, 8.72], [-9.35, 1.8, 9.76], [-9.36, 1.8, 10.72], [-7.8, 0.9, 11.34], [-7.8, 0.9, 12.31], [-9.36, 0.0, 13.34], [-9.36, 1.8, 14.38], [-9.36, 1.8, 15.35], [-7.8, 0.9, 15.92], [-7.8, 0.9, 16.88], [-9.36, 0.0, 17.92], [-9.36, 1.8, 18.96], [-9.35, 1.82, 19.92], [-7.8, 0.88, 20.55], [-7.8, 0.9, 21.51], [-9.36, 0.0, 22.57], [-9.36, 1.81, 23.58], [-9.3, 1.86, 24.53], [-9.35, 3.59, 6.74], [-9.35, 3.6, 7.69], [-10.91, 2.7, 8.72], [-10.91, 4.5, 9.76], [-10.92, 4.5, 10.72], [-9.36, 3.6, 11.34], [-9.36, 3.6, 12.31], [-10.92, 2.7, 13.34], [-10.92, 4.5, 14.38], [-10.92, 4.5, 15.35], [-9.36, 3.6, 15.92], [-9.36, 3.6, 16.88], [-10.92, 2.7, 17.92], [-10.92, 4.5, 18.96], [-10.94, 4.5, 19.92], [-9.38, 3.63, 20.54], [-9.36, 3.61, 21.51], [-10.92, 2.7, 22.54], [-10.92, 4.5, 23.58], [-11.04, 4.43, 24.53], [-4.67, 0.89, 6.74], [-4.67, 0.9, 7.69], [-6.23, 5.4, 8.72], [-6.23, 1.8, 9.76], [-6.24, 1.8, 10.72], [-4.68, 0.9, 11.34], [-4.68, 0.9, 12.31], [-6.24, 0.0, 13.34], [-6.24, 1.8, 14.38], [-6.24, 1.8, 15.35], [-4.68, 0.9, 15.92], [-4.68, 0.9, 16.88], [-6.24, 0.0, 17.92], [-6.24, 1.8, 18.96], [-6.25, 1.81, 19.92], [-4.7, 0.88, 20.55], [-4.68, 0.9, 21.51], [-6.24, 0.01, 22.57], [-6.24, 1.81, 23.58], [-6.27, 1.86, 24.54], [-6.23, 3.59, 6.74], [-6.23, 3.6, 7.69], [-7.79, 2.7, 8.72], [-7.79, 4.5, 9.76], [-7.8, 4.5, 10.72], [-6.24, 3.6, 11.34], [-6.24, 3.6, 12.31], [-7.8, 2.7, 13.34], [-7.8, 4.5, 14.38], [-7.8, 4.5, 15.35], [-6.24, 3.6, 15.92], [-6.24, 3.6, 16.88], [-7.8, 2.7, 17.92], [-7.8, 4.5, 18.96], [-7.8, 4.49, 19.92], [-6.23, 3.63, 20.54], [-6.24, 3.61, 21.5], [-7.8, 2.7, 22.53], [-7.8, 4.51, 23.58], [-7.82, 4.44, 24.53], [-1.55, 0.89, 6.74], [-1.55, 0.9, 7.69], [-3.12, 5.4, 8.72], [-3.11, 1.8, 9.76], [-3.12, 1.8, 10.72], [-1.56, 0.9, 11.34], [-1.56, 0.9, 12.31], [-3.12, 0.0, 13.34], [-3.12, 1.8, 14.38], [-3.12, 1.8, 15.35], [-1.56, 0.9, 15.92], [-1.56, 0.9, 16.88], [-3.12, 0.0, 17.92], [-3.12, 1.8, 18.96], [-3.15, 1.81, 19.92], [-1.59, 0.9, 20.54], [-1.57, 0.89, 21.5], [-3.12, 0.0, 22.56], [-3.12, 1.8, 23.57], [-3.19, 1.85, 24.53], [-3.11, 3.59, 6.74], [-3.11, 3.6, 7.69], [-4.68, 2.7, 8.72], [-4.67, 4.5, 9.76], [-4.68, 4.5, 10.72], [-3.12, 3.6, 11.34], [-3.12, 3.6, 12.31], [-4.68, 2.7, 13.34], [-4.68, 4.5, 14.38], [-4.68, 4.5, 15.35], [-3.12, 3.6, 15.92], [-3.12, 3.6, 16.88], [-4.68, 2.7, 17.92], [-4.68, 4.5, 18.96], [-4.66, 4.49, 19.92], [-3.09, 3.62, 20.54], [-3.12, 3.61, 21.5], [-4.68, 2.7, 22.54], [-4.68, 4.5, 23.58], [-4.6, 4.44, 24.53], [-14.03, 0.89, 6.74], [-14.03, 0.9, 7.69], [-15.59, 5.4, 8.72], [-15.59, 1.8, 9.76], [-15.6, 1.8, 10.72], [-14.04, 0.9, 11.34], [-14.04, 0.9, 12.31], [0.0, 0.0, 13.34], [0.0, 1.8, 14.38], [0.0, 1.8, 15.35], [-14.04, 0.9, 15.92], [-14.04, 0.9, 16.88], [0.0, 0.0, 17.92], [0.0, 1.8, 18.96], [-0.0, 1.78, 19.92], [-14.01, 0.89, 20.54], [-14.03, 0.89, 21.5], [-15.6, 5.4, 22.53], [-15.6, 1.79, 23.56], [-0.01, 1.83, 24.51], [-15.59, 3.59, 6.74], [-15.59, 3.6, 7.69], [-1.56, 2.7, 8.72], [-1.55, 4.5, 9.76], [-1.56, 4.5, 10.72], [0.0, 3.6, 11.34], [0.0, 3.6, 12.31], [-1.56, 2.7, 13.34], [-1.56, 4.5, 14.38], [-1.56, 4.5, 15.35], [0.0, 3.6, 15.92], [0.0, 3.6, 16.88], [-1.56, 2.7, 17.92], [-1.56, 4.5, 18.96], [-1.54, 4.51, 19.92], [-0.0, 3.58, 20.53], [-15.6, 3.6, 21.49], [-1.56, 2.69, 22.54], [-1.55, 4.49, 23.58], [-1.44, 4.43, 24.52], [-7.96, 1.56, 43.88], [-6.01, 0.44, 44.47], [-6.01, 4.64, 42.42], [-7.96, 3.3, 42.34], [-7.95, 1.92, 40.41], [-6.01, 0.57, 40.45], [-6.01, 4.64, 38.51], [-7.96, 3.3, 38.51], [-7.96, 1.93, 36.59], [-6.01, 0.59, 36.59], [-6.01, 4.64, 34.67], [-7.96, 3.3, 34.67], [-7.96, 1.93, 32.74], [-6.01, 0.59, 32.74], [-6.01, 4.63, 30.84], [-7.95, 3.28, 30.81], [-7.95, 1.94, 28.84], [-6.01, 0.6, 28.9], [-6.01, 4.26, 27.36], [-7.96, 3.13, 26.79], [-11.86, 1.56, 43.88], [-9.91, 0.44, 44.47], [-9.91, 4.64, 42.42], [-11.86, 3.3, 42.34], [-11.85, 1.92, 40.41], [-9.91, 0.57, 40.45], [-9.91, 4.64, 38.51], [-11.85, 3.3, 38.51], [-11.86, 1.93, 36.59], [-9.91, 0.59, 36.59], [-9.91, 4.64, 34.67], [-11.85, 3.3, 34.67], [-11.86, 1.93, 32.74], [-9.91, 0.59, 32.74], [-9.9, 4.63, 30.84], [-11.85, 3.28, 30.81], [-11.85, 1.95, 28.83], [-9.9, 0.6, 28.9], [-9.9, 4.27, 27.36], [-11.86, 3.14, 26.79], [-0.16, 1.56, 43.88], [-13.81, 0.44, 44.47], [-13.81, 4.64, 42.42], [-0.16, 3.3, 42.34], [-0.15, 1.92, 40.41], [-13.81, 0.57, 40.45], [-13.8, 4.64, 38.51], [-0.16, 3.3, 38.51], [-0.16, 1.93, 36.59], [-13.8, 0.59, 36.59], [-13.8, 4.64, 34.67], [-0.16, 3.3, 34.67], [-0.16, 1.93, 32.74], [-13.8, 0.59, 32.74], [-13.8, 4.63, 30.84], [-0.16, 3.28, 30.81], [-0.16, 1.95, 28.83], [-13.8, 0.61, 28.91], [-13.8, 4.28, 27.38], [-0.15, 3.16, 26.79], [-4.06, 1.56, 43.88], [-2.11, 0.44, 44.47], [-2.11, 4.64, 42.42], [-4.06, 3.3, 42.34], [-4.05, 1.92, 40.41], [-2.11, 0.57, 40.45], [-2.11, 4.64, 38.51], [-4.06, 3.3, 38.51], [-4.06, 1.93, 36.59], [-2.11, 0.59, 36.59], [-2.11, 4.64, 34.67], [-4.06, 3.3, 34.67], [-4.06, 1.93, 32.74], [-2.11, 0.59, 32.74], [-2.11, 4.63, 30.84], [-4.06, 3.28, 30.81], [-4.06, 1.95, 28.84], [-2.11, 0.61, 28.91], [-2.11, 4.27, 27.37], [-4.05, 3.13, 26.79]], "largest_force_eV_per_A": 0.017}, "run_times": ["structure search with the learned potential PET-MAD and D3 (280 atoms): 855 s on 16 vCPUs (AMD EPYC).", "r²SCAN+rVV10 potentials and edges of a bulk crystal in our DFT code, 2 runs (2 to 5 atoms): 3 s each on 16 vCPUs (AMD EPYC).", "HSE06 band edges of a bulk crystal in our DFT code, 2 runs (2 to 5 atoms): 7 to 8 s each on 16 vCPUs (AMD EPYC, Intel Xeon).", "r²SCAN+rVV10 relaxation of a slab in our DFT code, 3 runs (80 to 280 atoms): 72 to 1,305 s each on 16 vCPUs (AMD EPYC, Intel Xeon).", "r²SCAN+rVV10 single point of a slab in our DFT code, 3 runs (80 to 280 atoms): 34 to 407 s each on 16 vCPUs (AMD EPYC, Intel Xeon)."]}